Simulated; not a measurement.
{"formula": "Rb4Ba2SnP4", "space_group": "Cc", "property": "Bader charges", "method": {"name": "r²SCAN+rVV10, with Bader's analysis of the density", "program": "our DFT code", "known_error": "In our tests on over 100 crystals, our DFT code's and VASP's mean charges of an element differed by 0.01 e in the median, and by about 0.3 e at most, in perchlorates, where our DFT code's match a calculation with all the electrons."}, "notes": ["A Bader charge is not an oxidation state: in a salt it's usually smaller, and in an alloy it also counts how the atoms share the space.", "Our own script averages the atoms' charges, and gives any maximum of the density on a bond between two like atoms of a non-metal or metalloid to those atoms.", "The values leave out spin–orbit coupling."], "caution": "The crystal's structure or ground state is in some doubt; see the notes after the results.", "values": {"mean_charges_e": {"Rb": 0.72, "Ba": 1.33, "Sn": 0.8, "P": -1.58}, "mean_basin_volumes_Å3": {"Rb": 30.2, "Ba": 29.7, "Sn": 21.7, "P": 41.5}}, "structure": {"cell": {"a": 10.599, "b": 18.192, "c": 7.834, "beta": 93.37}, "sites": [["Rb", "4a", 0, 0.0703, 0], ["Rb", "4a", 0.0174, 0.2638, 0.8472], ["Rb", "4a", 0.0947, 0.4276, 0.5671], ["Rb", "4a", 0.3001, 0.3531, 0.0405], ["Ba", "4a", 0.0995, 0.2344, 0.3407], ["Ba", "4a", 0.3071, 0.0258, 0.3553], ["Sn", "4a", 0.3024, 0.1654, 0.7347], ["P", "4a", 0.1086, 0.0969, 0.602], ["P", "4a", 0.2924, 0.1565, 0.0627], ["P", "4a", 0.3084, 0.2973, 0.6318], ["P", "4a", 0.5024, 0.0974, 0.6519]], "relaxed_in": "r²SCAN+rVV10", "starting_structure": "a guess, made by putting other elements into another crystal's structure, and relaxing or resizing it with learned potentials"}, "ground_state": {"method": "r²SCAN+rVV10", "program": "our DFT code", "energy_above_hull_meV_per_atom": 0, "magnetic_order": "none"}, "notes_on_the_results": {"notes": ["The basins leave out 2% of the cell, where the density is under 0.001 electrons per bohr³.", "The remaining notes are on the crystal's structure and ground state.", "At its size, the gap in r²SCAN+rVV10 is typically 20 to 40% too narrow, by our tests, and can be under half the real one."]}, "run_times": {"this_property": ["Our DFT code, r²SCAN+rVV10 single point with Bader charges (22 atoms, 48 k-points): 48 s on 16 vCPUs (Intel Xeon)."]}}